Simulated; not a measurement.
{"series": "Diffusion of Ru along the Σ11 (332)[1-10] symmetric tilt boundary of metals", "what_changes": "the host", "about": "These values are gathered from the members' own records, and the series may have further members that aren't given here. A pair of members is compared in the methods that have both. The methods disagree on it if two put it in opposite orders, each by more than any stated margin, and it's otherwise too close to tell if one is within that margin. Signs are counted likewise. A percentage is null where the mean size is within the margin. Agreement between methods doesn't show that they're right.", "quantities": [{"quantity": "activation energy in the easiest direction, in eV", "methods_and_checks": ["r²SCAN forms and saddles in the DFT code, from a learned potential's search, with the other methods as single points on those structures, scaled to their own lattices. They're at 0 K, with one defect in a small periodic cell. Each activation energy counts from the lowest state in its own cell, so a boundary that binds the mover can have a higher one than the crystal and still carry more. H, B, C, N and O were made to travel only as interstitials. This sort missed its lab check, of activation energies in metals. Differences between guests in one metal were off by 0.41 eV, or 148% of their measured size. Differences between metals' self-diffusion were off by 0.50 eV, or 54% of their measured size. Most guests' measurements are of the triple product, which includes segregation, and were compared with the route's top over the guest in the perfect crystal. The median of three of our higher-energy boundaries stood for a polycrystal. Each was taken in its easiest direction, though a real polycrystal needs the harder ones too."], "members": [{"member": "Cu (fcc)", "r²SCAN": 1.63, "PBEsol": 1.83, "RPBE": 1.45}, {"member": "Mo (bcc)", "r²SCAN": 3.16, "PBEsol": 3.1, "RPBE": 2.91}], "agreement": {"margin": 0.05, "all methods": {"on_each_member's_sign": {"agree": 2, "disagree": 0}, "on_each_pair's_order": {"agree": 1, "disagree": 0}}, "PBEsol against r²SCAN": {"on_each_member's_sign": {"agree": 2, "disagree": 0}, "on_each_pair's_order": {"agree": 1, "disagree": 0}, "mean_difference": 0.07, "mean_absolute_difference_as_percent_of_the_mean_size": 5.4, "mean_absolute_difference_in_changes_between_members_as_percent_of_their_mean_size": 17.0}, "RPBE against r²SCAN": {"on_each_member's_sign": {"agree": 2, "disagree": 0}, "on_each_pair's_order": {"agree": 1, "disagree": 0}, "mean_difference": -0.215, "mean_absolute_difference_as_percent_of_the_mean_size": 9.0, "mean_absolute_difference_in_changes_between_members_as_percent_of_their_mean_size": 4.6}}}, {"quantity": "segregation energy of the lowest state, in eV (negative where it's bound)", "methods_and_checks": ["r²SCAN forms and saddles in the DFT code, from a learned potential's search, with the other methods as single points on those structures, scaled to their own lattices. They're at 0 K, with one defect in a small periodic cell. Each activation energy counts from the lowest state in its own cell, so a boundary that binds the mover can have a higher one than the crystal and still carry more. H, B, C, N and O were made to travel only as interstitials. This sort missed its lab check, of activation energies in metals. Differences between guests in one metal were off by 0.41 eV, or 148% of their measured size. Differences between metals' self-diffusion were off by 0.50 eV, or 54% of their measured size. Most guests' measurements are of the triple product, which includes segregation, and were compared with the route's top over the guest in the perfect crystal. The median of three of our higher-energy boundaries stood for a polycrystal. Each was taken in its easiest direction, though a real polycrystal needs the harder ones too."], "members": [{"member": "Cu (fcc)", "r²SCAN": -0.06, "PBEsol": -0.06, "RPBE": 0.02}, {"member": "Mo (bcc)", "r²SCAN": -1.33, "PBEsol": -1.25, "RPBE": -1.2}], "agreement": {"margin": 0.05, "all methods": {"on_each_member's_sign": {"agree": 1, "disagree": 0, "too_close_to_tell": 1}, "on_each_pair's_order": {"agree": 1, "disagree": 0}}, "PBEsol against r²SCAN": {"on_each_member's_sign": {"agree": 2, "disagree": 0}, "on_each_pair's_order": {"agree": 1, "disagree": 0}, "mean_difference": 0.04, "mean_absolute_difference_as_percent_of_the_mean_size": 5.8, "mean_absolute_difference_in_changes_between_members_as_percent_of_their_mean_size": 6.3}, "RPBE against r²SCAN": {"on_each_member's_sign": {"agree": 1, "disagree": 0, "too_close_to_tell": 1}, "on_each_pair's_order": {"agree": 1, "disagree": 0}, "mean_difference": 0.105, "mean_absolute_difference_as_percent_of_the_mean_size": 15.1, "mean_absolute_difference_in_changes_between_members_as_percent_of_their_mean_size": 3.9}}}, {"quantity": "activation energy in the easiest direction less the perfect crystal's, in eV", "methods_and_checks": ["r²SCAN forms and saddles in the DFT code, from a learned potential's search, with the other methods as single points on those structures, scaled to their own lattices. They're at 0 K, with one defect in a small periodic cell. Each activation energy counts from the lowest state in its own cell, so a boundary that binds the mover can have a higher one than the crystal and still carry more. H, B, C, N and O were made to travel only as interstitials. This sort missed its lab check, of activation energies in metals. Differences between guests in one metal were off by 0.41 eV, or 148% of their measured size. Differences between metals' self-diffusion were off by 0.50 eV, or 54% of their measured size. Most guests' measurements are of the triple product, which includes segregation, and were compared with the route's top over the guest in the perfect crystal. The median of three of our higher-energy boundaries stood for a polycrystal. Each was taken in its easiest direction, though a real polycrystal needs the harder ones too."], "members": [{"member": "Cu (fcc)", "r²SCAN": -0.76, "PBEsol": -0.74, "RPBE": -0.75}, {"member": "Mo (bcc)", "r²SCAN": -0.76, "PBEsol": -0.66, "RPBE": -0.59}], "agreement": {"margin": 0.05, "all methods": {"on_each_member's_sign": {"agree": 2, "disagree": 0}, "on_each_pair's_order": {"agree": 0, "disagree": 0, "too_close_to_tell": 1}}, "PBEsol against r²SCAN": {"on_each_member's_sign": {"agree": 2, "disagree": 0}, "on_each_pair's_order": {"agree": 0, "disagree": 0, "too_close_to_tell": 1}, "mean_difference": 0.06, "mean_absolute_difference_as_percent_of_the_mean_size": 7.9, "mean_absolute_difference_in_changes_between_members_as_percent_of_their_mean_size": null}, "RPBE against r²SCAN": {"on_each_member's_sign": {"agree": 2, "disagree": 0}, "on_each_pair's_order": {"agree": 0, "disagree": 0, "too_close_to_tell": 1}, "mean_difference": 0.09, "mean_absolute_difference_as_percent_of_the_mean_size": 11.8, "mean_absolute_difference_in_changes_between_members_as_percent_of_their_mean_size": null}}}, {"quantity": "activation energy of that mover's dilute flux in the easiest direction less the perfect crystal's, in eV (with the segregation energy counted)", "methods_and_checks": ["r²SCAN forms and saddles in the DFT code, from a learned potential's search, with the other methods as single points on those structures, scaled to their own lattices. They're at 0 K, with one defect in a small periodic cell. Each activation energy counts from the lowest state in its own cell, so a boundary that binds the mover can have a higher one than the crystal and still carry more. H, B, C, N and O were made to travel only as interstitials. This sort missed its lab check, of activation energies in metals. Differences between guests in one metal were off by 0.41 eV, or 148% of their measured size. Differences between metals' self-diffusion were off by 0.50 eV, or 54% of their measured size. Most guests' measurements are of the triple product, which includes segregation, and were compared with the route's top over the guest in the perfect crystal. The median of three of our higher-energy boundaries stood for a polycrystal. Each was taken in its easiest direction, though a real polycrystal needs the harder ones too."], "members": [{"member": "Cu (fcc)", "r²SCAN": -0.82, "PBEsol": -0.8, "RPBE": -0.73}, {"member": "Mo (bcc)", "r²SCAN": -2.09, "PBEsol": -1.91, "RPBE": -1.79}], "agreement": {"margin": 0.05, "all methods": {"on_each_member's_sign": {"agree": 2, "disagree": 0}, "on_each_pair's_order": {"agree": 1, "disagree": 0}}, "PBEsol against r²SCAN": {"on_each_member's_sign": {"agree": 2, "disagree": 0}, "on_each_pair's_order": {"agree": 1, "disagree": 0}, "mean_difference": 0.1, "mean_absolute_difference_as_percent_of_the_mean_size": 6.9, "mean_absolute_difference_in_changes_between_members_as_percent_of_their_mean_size": 12.6}, "RPBE against r²SCAN": {"on_each_member's_sign": {"agree": 2, "disagree": 0}, "on_each_pair's_order": {"agree": 1, "disagree": 0}, "mean_difference": 0.195, "mean_absolute_difference_as_percent_of_the_mean_size": 13.4, "mean_absolute_difference_in_changes_between_members_as_percent_of_their_mean_size": 16.5}}}]}